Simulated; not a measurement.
{"material": "I4/mmm Ba₃In₂O₆(001) on F-43m InP(100)", "family": "junctions of semiconductors and insulators", "design": {"substrate": "InP", "film": "Ba3In2O6", "fit": 1}, "method": "One abrupt interface between two stoichiometric slabs in vacuum, at 0 K, with the film strained to the substrate. Indices are on the axes of each space group's standard setting. Each crystal was relaxed beforehand in r²SCAN+rVV10 in VASP. The learned potential PET-MAD ranked its faces and endings, and with D3 chose the arrangement, and but for magnetic metals and some other magnets set the film's thinning and inner displacements and each slab's far face, which DFT holds as they are. r²SCAN+rVV10 in our DFT code (PAW, 480 eV, dipole correction) relaxed up to 6 Å on each side of the interface, and the same atoms of each slab alone, for up to three pairs of endings. The values are those of the pair with the highest work of separation less the cost of its two cuts, which is the potential's less what the bare slabs gain in DFT. Band edges are those of the unstrained bulk crystals in HSE06, plus any spin–orbit shift from r²SCAN in VASP, lined up by the atoms' potentials in each slab's middle, and followed to the interface along any field there.", "check_against_measurements": {"summary": "The valence offsets were compared with published measurements on 103 pairs, whatever face was measured, and the conduction offsets on 40, many of them derived from measured gaps. They were 0.91 and 0.93 eV off (root mean square). Half of the valence offsets were within 0.38 eV, but 19 missed by over 1 eV, and the worst by 3.9 eV. Sorted afterwards, those with a face that is said to be made neutral by a partly filled plane, or with a warning of a field, did no better than predicting no change, and those with a gap of over 6 eV were about 1.2 eV off. The work and the dipole are unchecked. About a fifth of the library was added after this comparison: most of its magnets, ordered alloys and semimetals, every crystal of over 24 atoms, and those with Pr, Nd or a noble gas.", "properties": {"valence offset": {"bar": "missed, with a mean error in a change of 0.92 eV, against a bar of 0.35 and 1.76 for predicting no change", "least_change_taken_as_resolved": "0.95 eV"}, "conduction offset": {"bar": "missed, with a mean error in a change of 0.70 eV, against a bar of 0.35 and 1.42 for predicting no change", "least_change_taken_as_resolved": "0.95 eV"}}}, "known_limit": "Our DFT code often warns that a k-mesh, which is shifted off Γ, lacks the crystal's symmetry. For 107 bulk crystals with that warning, the HSE06 gaps were within 0.1 eV of VASP's. Its effect on the slabs is untested.", "warnings": ["Nothing tests how far the two crystals would react in time, or whether this interface could be grown. Other faces, endings or oxygen contents can give very different values."], "caution": "Some of these results are doubtful; see the notes after them.", "substrate": {"formula": "InP", "space_group": "F-43m", "lattice_lengths_A": [5.886, 5.886, 5.886], "face": "(100)", "cells_in_the_ending": 2, "outer_planes_before_relaxing": "In, P₂ at 1.5 Å, In₂ at 2.9 Å", "on_the_relaxed_bare_face": "each element's outermost atom lies at a depth of 0.0 Å for In and 0.3 Å for P", "hse06_gap_eV": 1.38, "r2scan_rvv10_gap_without_spin_orbit_coupling_eV": 1.06, "spin_orbit_coupling_included": true, "bare_ionisation_energy_eV": 5.14, "bare_electron_affinity_eV": 3.76}, "film": {"formula": "Ba3In2O6", "space_group": "I4/mmm", "lattice_lengths_A": [4.193, 4.193, 21.545], "face": "(001)", "cells_in_the_ending": 1, "outer_planes_before_relaxing": "O, Ba at 0.3 Å, In at 2.1 Å, O₂ at 2.5 Å", "on_the_relaxed_bare_face": "each element's outermost atom lies at a depth of 0.0 Å for O, 0.3 Å for Ba and 2.1 Å for In", "note": "The lattice lengths are the unstrained crystal's, and the bare levels the strained film's.", "hse06_gap_eV": 2.12, "r2scan_rvv10_gap_without_spin_orbit_coupling_eV": 1.33, "spin_orbit_coupling_included": true, "bare_ionisation_energy_eV": 4.89, "bare_electron_affinity_eV": 2.78}, "fit": "2 cells of Ba₃In₂O₆(001) on 2 of InP(100), with [110] along [001], in 34.6 Å² and 98 atoms; the film is strained by −0.7% and −0.7% in the plane and +0.6% along its normal", "values": {"valence_offset_eV": -1.6, "conduction_offset_eV": -0.87, "work_of_separation_J_per_m2": 0.93, "shortest_distance_across_A": 2.17, "interface_dipole_eV": -1.85, "alignment": "staggered (type II), with the lower conduction edge in Ba₃In₂O₆ and the higher valence edge in InP"}, "standard_errors": {}, "definitions": {"valence_offset_eV": "The film's valence edge less the substrate's.", "conduction_offset_eV": "The film's conduction edge less the substrate's.", "work_of_separation_J_per_m2": "The energy to part the interface into two relaxed slabs, with the film still strained.", "shortest_distance_across_A": "The shortest distance between an atom of the substrate and one of the film.", "interface_dipole_eV": "How far joining raises the film's levels against the substrate's, from where a common vacuum level puts them."}, "search": ["the learned potential PET-MAD, with D3's dispersion, relaxed 32 placings of 2 pairs of endings, and has a work of separation of 1.00 J/m² for this one", "InP(100) is made neutral by a partly filled outer plane, and ends, before relaxing and in 2 cells of its face, in In, P₂ at 1.5 Å, In₂ at 2.9 Å", "Ba₃In₂O₆ ends, before relaxing and in one cell of its face, in O, Ba at 0.3 Å, In at 2.1 Å, O₂ at 2.5 Å"], "other_endings": ["in the same DFT with InP ending in P, In₂ at 1.5 Å, P₂ at 2.9 Å, which ranks 0.30 J/m² behind: valence offset −1.94 eV, conduction offset −1.21 eV, dipole −3.62 eV and work of separation 0.97 J/m², with a bare ionisation energy of 6.57 eV for InP and O–P nearest across (its joined cell's furthest atom, of In, moved 0.96 Å; less sure, for a field in a slab, charge in r²SCAN's own bands, states deep in a bare slab's gap and the start of a reaction or of mixing)"], "bonding": "shortest distance across 2.17 Å (O–In, the film's atom first); contacts within 1.17 times their covalent radii and 0.7 Å of both atoms' shortest: O–In 2.9 per nm² at 2.17 Å, Ba–P 5.8 per nm² at 3.44 Å", "structure": {"cell_A": [[4.162, 4.162, 0.0], [-4.162, 4.162, 0.0], [0.0, 0.0, 67.2]], "symbols": "In P P In In P P In In P P In In P P In In P P In In P P In In P P In In P P In O Ba In O O Ba O O In Ba O O Ba In O O Ba O O In Ba O O Ba In O O Ba O O In Ba O O Ba In O O Ba O O In Ba O O Ba In O O Ba O O In Ba O O Ba In O O Ba O O In Ba O", "substrate_atoms": 32, "positions_from_the_learned_potential_A": [[-0.0, 0.0, 6.6], [0.0, 5.95, 6.8], [0.0, 2.39, 6.81], [-2.08, 6.24, 8.36], [2.08, 6.24, 8.36], [-2.09, 4.16, 9.85], [2.09, 4.16, 9.85], [-0.0, 0.0, 11.31], [0.0, 4.16, 11.31], [-0.0, 6.24, 12.78], [0.0, 2.08, 12.78], [2.08, 2.08, 14.25], [-2.08, 2.08, 14.25], [-2.08, 4.16, 15.73], [2.08, 4.16, 15.73], [-0.0, 0.0, 17.2], [0.0, 4.16, 17.2], [-0.0, 6.24, 18.67], [0.0, 2.08, 18.67], [2.08, 2.08, 20.14], [-2.08, 2.08, 20.14], [-2.08, 4.16, 21.61], [2.08, 4.16, 21.61], [-0.0, 0.0, 23.08], [0.0, 4.16, 23.08], [0.0, 6.24, 24.55], [0.0, 2.09, 24.52], [2.06, 2.11, 26.03], [-2.05, 2.11, 26.03], [-2.35, 4.17, 27.54], [2.36, 4.17, 27.54], [0.0, 4.33, 28.18], [0.01, 0.56, 60.6], [-2.06, 2.63, 60.29], [0.01, 0.56, 58.54], [2.1, 4.72, 58.13], [0.01, 2.64, 58.13], [-2.07, 2.64, 56.31], [2.09, 4.72, 54.49], [0.02, 2.64, 54.49], [0.01, 0.56, 54.08], [-2.07, 2.64, 52.33], [0.01, 0.56, 52.0], [-2.07, 2.64, 49.77], [0.01, 0.56, 49.44], [-2.07, 2.64, 47.68], [0.01, 2.64, 47.28], [2.1, 4.72, 47.28], [0.01, 0.56, 45.46], [0.01, 2.64, 43.65], [2.1, 4.72, 43.65], [-2.07, 2.64, 43.24], [0.01, 0.56, 41.49], [-2.07, 2.64, 41.15], [0.01, 0.56, 38.93], [-2.07, 2.64, 38.59], [0.01, 0.56, 36.84], [2.09, 4.72, 36.44], [0.02, 2.64, 36.44], [-2.07, 2.64, 34.64], [2.08, 4.72, 32.76], [0.01, 2.66, 32.96], [0.02, 0.59, 32.41], [-2.06, 2.54, 30.62], [0.02, 1.01, 30.42], [0.01, 4.72, 60.6], [2.1, 2.63, 60.29], [0.01, 4.72, 58.54], [-2.07, 4.72, 58.13], [0.01, 6.8, 58.13], [2.09, 2.64, 56.31], [-2.07, 4.72, 54.49], [0.02, 6.8, 54.49], [0.01, 4.72, 54.08], [2.09, 2.64, 52.33], [0.01, 4.72, 52.0], [2.09, 2.64, 49.77], [0.01, 4.72, 49.44], [2.09, 2.64, 47.68], [0.01, 6.8, 47.28], [-2.06, 4.72, 47.28], [0.01, 4.72, 45.46], [0.01, 6.8, 43.65], [-2.07, 4.72, 43.65], [2.09, 2.64, 43.24], [0.01, 4.72, 41.49], [2.09, 2.64, 41.15], [0.01, 4.72, 38.93], [2.09, 2.64, 38.59], [0.01, 4.72, 36.84], [-2.07, 4.72, 36.44], [0.02, 6.8, 36.44], [2.1, 2.64, 34.64], [-2.05, 4.72, 32.78], [0.02, 6.79, 32.64], [0.01, 4.69, 32.43], [2.09, 2.54, 30.61], [0.01, 4.68, 30.28]], "relaxed_positions_A": [[-0.0, 0.0, 6.6], [0.0, 5.95, 6.8], [0.0, 2.39, 6.81], [-2.08, 6.24, 8.36], [2.08, 6.24, 8.36], [-2.09, 4.16, 9.85], [2.09, 4.16, 9.85], [0.0, 0.0, 11.31], [0.0, 4.16, 11.31], [0.0, 6.24, 12.78], [0.0, 2.08, 12.78], [2.08, 2.08, 14.25], [-2.08, 2.08, 14.25], [-2.08, 4.16, 15.73], [2.08, 4.16, 15.73], [0.0, 0.0, 17.2], [0.0, 4.16, 17.2], [0.0, 6.24, 18.67], [0.0, 2.08, 18.67], [2.08, 2.08, 20.14], [-2.08, 2.08, 20.14], [-2.08, 4.16, 21.61], [2.08, 4.16, 21.61], [0.0, 0.0, 23.08], [0.0, 4.16, 23.08], [0.0, 6.24, 24.56], [0.0, 2.09, 24.54], [2.06, 2.11, 26.03], [-2.06, 2.11, 26.03], [-2.36, 4.18, 27.58], [2.37, 4.18, 27.58], [0.0, 4.32, 28.16], [0.01, 0.56, 60.6], [-2.07, 2.63, 60.28], [0.01, 0.56, 58.53], [2.09, 4.72, 58.12], [0.01, 2.64, 58.13], [-2.07, 2.64, 56.31], [2.09, 4.72, 54.49], [0.01, 2.64, 54.49], [0.01, 0.56, 54.08], [-2.07, 2.64, 52.33], [0.01, 0.56, 51.99], [-2.07, 2.64, 49.77], [0.01, 0.56, 49.43], [-2.07, 2.64, 47.68], [0.01, 2.64, 47.28], [2.09, 4.72, 47.27], [0.01, 0.56, 45.46], [0.01, 2.64, 43.65], [2.09, 4.72, 43.65], [-2.07, 2.64, 43.24], [0.01, 0.56, 41.49], [-2.07, 2.64, 41.15], [0.01, 0.56, 38.93], [-2.07, 2.64, 38.59], [0.01, 0.56, 36.84], [2.09, 4.72, 36.43], [0.01, 2.64, 36.43], [-2.08, 2.64, 34.62], [2.08, 4.72, 32.79], [0.01, 2.66, 32.98], [0.01, 0.59, 32.42], [-2.07, 2.54, 30.59], [0.01, 1.02, 30.43], [0.01, 4.72, 60.6], [2.09, 2.63, 60.28], [0.01, 4.72, 58.53], [-2.07, 4.72, 58.12], [0.01, 6.8, 58.13], [2.09, 2.64, 56.31], [-2.07, 4.72, 54.49], [0.01, 6.8, 54.49], [0.01, 4.72, 54.08], [2.09, 2.64, 52.33], [0.01, 4.72, 51.99], [2.09, 2.64, 49.77], [0.01, 4.72, 49.43], [2.09, 2.64, 47.68], [0.01, 6.8, 47.28], [-2.07, 4.72, 47.27], [0.01, 4.72, 45.46], [0.01, 6.8, 43.65], [-2.07, 4.72, 43.65], [2.09, 2.64, 43.24], [0.01, 4.72, 41.49], [2.09, 2.64, 41.15], [0.01, 4.72, 38.93], [2.09, 2.64, 38.59], [0.01, 4.72, 36.84], [-2.07, 4.72, 36.43], [0.01, 6.8, 36.43], [2.1, 2.64, 34.62], [-2.06, 4.72, 32.8], [0.01, 6.8, 32.64], [0.01, 4.68, 32.43], [2.09, 2.54, 30.59], [0.01, 4.67, 30.3]], "largest_force_eV_per_A": 0.006}, "notes_on_the_results": {"warnings": ["InP's bare levels, and so the dipole, are those of its partly filled plane, and may be far from a real surface's. So may the line-up, where the crystals hardly bond."]}, "run_times": ["structure search with the learned potential PET-MAD and D3 (98 atoms): 146 s on 16 vCPUs (AMD EPYC).", "r²SCAN+rVV10 potentials and edges of a bulk crystal in our DFT code, 2 runs (2 to 11 atoms): 12 to 13 s each on 16 vCPUs (AMD EPYC, Intel Xeon).", "HSE06 band edges of a bulk crystal in our DFT code, 2 runs (2 to 11 atoms): 8 to 19 s each on 16 vCPUs (AMD EPYC, Intel Xeon).", "r²SCAN+rVV10 relaxation of a slab in our DFT code, 5 runs (32 to 98 atoms): 38 to 548 s each on 16 vCPUs (AMD EPYC).", "r²SCAN+rVV10 single point of a slab in our DFT code, 5 runs (32 to 98 atoms): 17 to 341 s each on 16 vCPUs (AMD EPYC, Intel Xeon)."]}